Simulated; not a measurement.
{"formula": "Ba3YRhO6", "space_group": "R-3c", "property": "Bader charges", "method": {"name": "r²SCAN, with Bader's analysis of the density", "program": "our DFT code", "known_error": "In our tests on over 100 crystals, our DFT code's and VASP's mean charges of an element differed by 0.01 e in the median, and by about 0.3 e at most, in perchlorates, where our DFT code's match a calculation with all the electrons."}, "notes": ["A Bader charge is not an oxidation state: in a salt it's usually smaller, and in an alloy it also counts how the atoms share the space.", "Our own script averages the atoms' charges, and gives any maximum of the density on a bond between two like atoms of a non-metal or metalloid to those atoms.", "The remaining notes are on the crystal's structure and ground state.", "In our tests on compounds of Rh, Ir, Pd, Pt or Au with oxygen or a halogen, the gap in r²SCAN was typically 30 to 50% narrower than HSE06's, which may itself be too wide."], "values": {"mean_charges_e": {"Ba": 1.53, "Y": 2.11, "Rh": 1.19, "O": -1.31}, "mean_basin_volumes_Å3": {"Ba": 22.9, "Y": 13.0, "Rh": 11.9, "O": 13.9}}, "structure": {"cell": {"a": 10.295, "c": 11.566}, "sites": [["Ba", "18e", 0.3677, 0, 0.25], ["Y", "6a", 0, 0, 0.25], ["Rh", "6b", 0, 0, 0], ["O", "36f", 0.0187, 0.1684, 0.3864]], "relaxed_in": "r²SCAN", "starting_structure": "a guess, made by putting other elements into another crystal's structure, and relaxing or resizing it with learned potentials"}, "ground_state": {"method": "r²SCAN", "program": "our DFT code", "energy_above_hull_meV_per_atom": 0, "magnetic_order": "none"}, "run_times": {"this_property": ["Our DFT code, r²SCAN single point with Bader charges (22 atoms, 128 k-points): 42 s on 4 vCPUs (AMD EPYC)."]}}